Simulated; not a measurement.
{"formula": "KCuF6", "space_group": "R-3m", "property": "effective masses", "method": {"name": "r²SCAN without spin–orbit coupling or phonons, as the bare bands' conductivity masses, averaged over each edge's carriers at 300 K", "program": "The DFT code and BoltzTraP2 26.3.1"}, "notes": ["A carrier's mass is the harmonic mean over directions.", "The distance to the next band is the least at one k-point, among the states within 0.1 eV of the edge.", "Spin–orbit coupling splits a degenerate valence top, and can make the holes' density-of-states mass lighter.", "Coordinates of k are in the reciprocal axes of the conventional cell.", "The remaining notes are on the crystal's structure and ground state.", "In our tests on oxides and fluorides of Cu or Ag that is beyond divalent, the gap in r²SCAN was typically 45 to 65% narrower than HSE06's, which may itself be too wide."], "caution": "Some of these results are doubtful; see the notes after them.", "values": {"electron_mass_mₑ": 3.7, "electron_masses_by_direction_mₑ": {"in the ab plane": 2.7, "along c": 14}, "electron_density_of_states_mass_mₑ": 9.3, "effective_density_of_conduction_states_at_300_K_per_cm3": 7.1e+20, "conduction_bottom_at": "zone-boundary point k = (0, 0.5, 1)", "distance_to_the_next_conduction_band_eV": 0.2, "hole_mass_mₑ": 5.3, "hole_masses_by_direction_mₑ": {"in the ab plane": 6.6, "along c": 3.9}, "hole_density_of_states_mass_mₑ": 13, "effective_density_of_valence_states_at_300_K_per_cm3": 1.1e+21, "valence_top_at": "zone-boundary point k = (0, 0, 1.5)", "distance_to_the_next_valence_band_eV": 0.0}, "structure": {"cell": {"a": 5.263, "c": 14.118}, "sites": [["K", "3a", 0, 0, 0], ["Cu", "3b", 0, 0, 0.5], ["F", "18h", 0.1571, 0.8429, 0.4277]], "relaxed_in": "r²SCAN", "starting_structure": "a guess, made by putting other elements into a known structure and scaling its cell"}, "ground_state": {"method": "r²SCAN", "program": "dft", "energy_above_hull_meV_per_atom": 45, "magnetic_order": "none"}, "notes_on_the_results": {"notes": ["Two bands meet at the valence top.", "The gap of these bands, 1.06 eV, is well under HSE06's with spin–orbit coupling, 2.55, but HSE06 can overstate the gaps of such compounds, so either may be the nearer.", "The remaining notes are on the crystal's structure and ground state.", "The crystal's relaxation began in space group R-3 with 8 atoms in the primitive cell, and ended within 0.03 Å of the higher symmetry of space group R-3m."], "on_the_method": {"known_error": "We have no test on bands as narrow as its electrons' and holes', whose masses depend strongly on the functional, and whose real carriers often hop as small polarons."}}, "run_times": {"this_property": ["r²SCAN single point with band energies, 2 runs (8 atoms, 108 k-points): 5 s (bands at 55 k-points) and 8 s (bands at 103 k-points) on 4 vCPUs.", "r²SCAN single point with band energies, 3 runs (8 atoms, 108 k-points): from 5 s to 6 s (both of those: bands at 320 k-points) on 16 vCPUs (AMD EPYC), summing to 17 s.", "BoltzTraP2, band interpolation and Boltzmann transport (8 atoms, 5 bands, 409 irreducible k-points): 8 s on 4 vCPUs (AMD EPYC).", "Together these used 5.9 vCPU-minutes."]}}